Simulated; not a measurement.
{"property": "energy of a planar fault in a random alloy", "host": "Ru", "host_structure": "hcp", "alloy": "Ru(1−x)Ta(x) at x = 0.083", "fault": "midpoint of the slip by 1/3[1 -1 0 0] on (0 0 0 1)", "series": ["The midpoint of the slip by 1/3[1 -1 0 0] on (0 0 0 1) in hcp Ru(1−x)Ta(x)", "The midpoint of the slip by 1/3[1 -1 0 0] on (0 0 0 1) in hcp Ru with a guest on a twelfth of the sites of Ru"], "definition": "The energy is the excess over the same cell before it slips, for each unit of area. The midpoint lies at or near the top of the slip's barrier. It's the mean over six planes, each slipped in turn, with no atoms changing places, and so with no segregation. The alloy is taken as random, in the host's structure, and needn't be stable so.", "method": "r²SCAN, with plane waves and PAW, in a leaning periodic cell of 72 atoms with no vacuum, and one fault in its 13 Å. The cell is a special quasirandom one of our own making, with as many guests in each plane, annealed so that their pairs, and the changes in those on slipping, are near a random alloy's. Its volume and c/a and atoms were relaxed. After each slip the atoms and the cell's height relaxed again, with each atomic plane's centre held sideways. The plane waves faded out smoothly about a cutoff of 450 eV, with Gaussian smearing of 0.2 eV, and energies are taken to zero width. It was relaxed on 3×3×2 k-points, and its energy is on 6×6×4. The DFT code's search for lower electronic states ran on each final structure, on the coarser mesh, and included magnetic ones. PBEsol and RPBE repeated every slip as single points on r²SCAN's structures, at 360 and 360 eV. The structures were scaled by 0.996 for PBEsol and 1.011 for RPBE, which brings the pure host to that functional's own volume. There is no spin–orbit coupling, and no vibration or temperature. r²SCAN took 3 such cells, from different seeds, and the energy is their mean. The other methods took the first alone, and add r²SCAN's change from that to the mean. The details below are the first's.", "known_errors": "The energy of slip hasn't been checked against measurements. Denser k-meshes moved three metallic alloys' energies by about 2 mJ/m² or less, which is up to a third of a small one. Six pure metals in this short cell were within 3 mJ/m² of their own records, which is 16% for Ag. Dilute cells from different seeds can be alike, and then understate the error. ", "fault_energy_mJ_per_m2": {"r2SCAN": 838, "PBEsol": 864, "RPBE": 753}, "agreement": "The methods agree on the sign. They span 111, or 14% of their mean size.", "by_cell_r2SCAN_mJ_per_m2": [840, 837, 836], "by_slip_mJ_per_m2": {"r2SCAN": [835, 842, 845, 852, 834, 835], "PBEsol": [860, 869, 871, 878, 860, 860], "RPBE": [749, 757, 759, 766, 750, 750]}, "standard_deviation_of_single_slips_r2SCAN_mJ_per_m2": 7.4, "at_the_fault_r2SCAN": {"on_the_coarser_mesh_mJ_per_m2": 883, "expansion_along_the_normal_ang": 0.1, "bonds_across_a_plane": {"Ru–Ru": {"count": 20.3, "mean_ang": 2.687}, "Ru–Ta": {"count": 4.0, "mean_ang": 2.699}, "Ta–Ta": {"count": 0.2, "mean_ang": 2.793}}}, "before_the_slip_r2SCAN": {"a_ang": 2.725, "c_ang": 4.307, "a_over_the_host's": 1.0075, "bonds_in_the_cell": {"Ru–Ru": {"count": 361.0, "mean_ang": 2.691}, "Ru–Ta": {"count": 70.0, "mean_ang": 2.719}, "Ta–Ta": {"count": 1.0, "mean_ang": 2.856}}, "mean_bader_charges_e": {"Ru": -0.12, "Ta": 1.37}, "cell_ang": [[8.174, -4.719, 0.0], [0.0, 9.439, 0.0], [0.0, 0.0, 12.922]], "atoms_ang": ["Ru 1.315 0.800 1.082", "Ru 2.715 3.201 1.067", "Ru 4.136 0.769 1.080", "Ru 5.411 3.129 1.082", "Ru 6.808 0.778 1.080", "Ta -0.006 7.871 1.069", "Ru 1.383 5.496 1.077", "Ru 2.739 -1.584 1.091", "Ru 4.072 5.515 1.079", "Ru 5.457 -1.573 1.073", "Ru 6.815 -3.906 1.078", "Ru 0.023 3.131 1.085", "Ta 2.733 1.585 3.199", "Ru 4.090 3.970 3.220", "Ru 5.504 1.565 3.197", "Ru 6.814 3.925 3.224", "Ru 0.001 6.282 3.264", "Ru 1.376 -0.802 3.265", "Ru 2.724 6.283 3.208", "Ru 4.089 -0.825 3.249", "Ru 5.444 -3.166 3.225", "Ru 6.825 -0.775 3.218", "Ru -0.032 1.581 3.239", "Ru 1.336 3.953 3.245", "Ru 1.342 0.790 5.432", "Ru 2.691 3.169 5.413", "Ru 4.052 0.771 5.369", "Ta 5.423 3.139 5.383", "Ru 6.822 0.769 5.394", "Ru 0.018 7.856 5.377", "Ru 1.367 5.508 5.398", "Ru 2.701 -1.599 5.360", "Ru 4.072 5.539 5.379", "Ru 5.479 -1.591 5.351", "Ru 6.824 -3.908 5.385", "Ru 0.000 3.135 5.366", "Ru 2.700 1.598 7.537", "Ru 4.085 3.952 7.556", "Ru 5.490 1.589 7.569", "Ru 6.816 3.932 7.554", "Ru -0.006 6.293 7.534", "Ru 1.341 -0.779 7.542", "Ru 2.715 6.268 7.541", "Ta 4.071 -0.769 7.449", "Ru 5.441 -3.175 7.519", "Ru 6.825 -0.772 7.529", "Ru -0.023 1.589 7.541", "Ru 1.348 3.941 7.541", "Ru 1.352 0.786 9.650", "Ru 2.725 3.167 9.677", "Ru 4.092 0.789 9.690", "Ru 5.434 3.138 9.677", "Ru 6.818 0.811 9.689", "Ru 0.009 7.857 9.708", "Ru 1.374 5.508 9.677", "Ru 2.719 -1.592 9.702", "Ru 4.060 5.504 9.694", "Ta 5.500 -1.599 9.778", "Ru 6.833 -3.942 9.679", "Ru 0.039 3.134 9.696", "Ta 2.728 1.575 11.878", "Ru 4.111 3.955 11.829", "Ru 5.491 1.584 11.840", "Ru 6.799 3.936 11.823", "Ru 0.003 6.277 11.813", "Ru 1.377 -0.811 11.812", "Ru 2.724 6.294 11.852", "Ru 4.067 -0.821 11.875", "Ru 5.449 -3.183 11.876", "Ru 6.844 -0.776 11.880", "Ru -0.030 1.587 11.834", "Ru 1.336 3.953 11.836"]}, "run_times": ["r²SCAN relaxation of the perfect crystal, in the DFT code (2 atoms): 19 s on 8 vCPUs (AMD EPYC).", "r²SCAN relaxation and single point of the perfect alloy, in the DFT code, 3 runs (72 atoms): 743 to 945 s each on 16 vCPUs (AMD EPYC).", "r²SCAN relaxation and single point of the alloy, slipped on one plane, in the DFT code, 18 runs (72 atoms): 666 to 954 s each on 16 vCPUs (AMD EPYC).", "PBEsol search for the perfect crystal's volume, in the DFT code (2 atoms): 7 s on 8 vCPUs (AMD EPYC).", "PBEsol single points on r²SCAN's structures, in the DFT code, 7 runs (72 atoms): 204 to 281 s each on 16 vCPUs (AMD EPYC).", "RPBE search for the perfect crystal's volume, in the DFT code (2 atoms): 9 s on 8 vCPUs (AMD EPYC).", "RPBE single points on r²SCAN's structures, in the DFT code, 7 runs (72 atoms): 209 to 235 s each on 16 vCPUs (AMD EPYC)."]}